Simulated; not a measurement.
{"material": "amorphous Si₅₀Mg₂₈Sc₂₂ oxynitride with 17% N", "family": "silicate, aluminate and oxynitride glasses", "design": {"Al": 0, "Mg": 28, "Sr": 0, "La": 0, "Y": 0, "Sc": 22, "Ta": 0, "Ti": 0, "nitrogen": 17}, "nominal_atomic_percent": {"Si": 20.13, "Mg": 11.27, "Sc": 8.86, "O": 49.58, "N": 10.16}, "method": "One small cell of this glass, which a learned potential quenched from the melt. r²SCAN in the DFT code relaxed the atoms without spin, in a cell whose volume the potential had set, and HSE06 was run on the result. A gap lies between a cell's highest filled and lowest empty levels at Γ, so tail and defect states count. The formation energy is from the elements' crystals and O₂ and N₂ molecules, with no correction. The quench is many orders of magnitude faster than any real melt's, and the glass has no hydrogen or pores, so a deposited film may be denser or lighter. This composition may crystallise, unmix or lose nitrogen when it is really melted.", "check_against_measurements": "None of these values has been checked against measurements.", "atoms_in_the_cell": {"Mg": 9, "N": 8, "O": 38, "Sc": 6, "Si": 16}, "shows_crystalline_order": false, "formation_energy_ev_per_atom": -2.713, "r2scan_gap_ev": 3.515, "hse06_gap_ev": 4.494, "relaxation": {"converged": true, "steps": 10, "energy_change_ev": -0.102, "largest_force_left_ev_per_angstrom": 0.064}, "structure_from_the_learned_potential": {"cubic_cell_side_angstrom": 9.853, "positions_angstrom": {"Mg": [[0.855, 4.544, 9.452], [8.256, 8.87, 2.669], [7.425, 1.867, 2.29], [5.78, 7.988, 8.259], [0.227, 4.717, 2.646], [1.03, 7.084, 0.942], [0.748, 5.372, 6.378], [6.409, 1.92, 9.064], [3.464, 7.929, 5.166]], "N": [[8.996, 2.074, 5.747], [3.017, 4.128, 3.639], [9.15, 2.813, 2.916], [9.586, 9.374, 7.55], [5.177, 5.739, 4.644], [5.649, 0.629, 5.655], [1.086, 6.923, 8.718], [4.418, 1.662, 3.386]], "O": [[1.824, 8.873, 4.565], [9.262, 5.659, 1.037], [0.21, 8.093, 2.499], [6.748, 0.256, 3.116], [8.232, 1.911, 8.263], [9.64, 4.21, 7.693], [7.075, 8.128, 6.698], [4.125, 8.495, 6.908], [8.667, 9.022, 4.869], [1.701, 9.557, 9.791], [3.578, 3.21, 1.211], [2.724, 6.048, 5.781], [6.916, 5.021, 6.769], [1.207, 0.764, 2.68], [4.401, 5.726, 1.876], [2.169, 1.77, 5.081], [2.537, 4.687, 8.336], [8.845, 0.702, 1.295], [5.991, 2.205, 1.101], [0.96, 1.903, 7.633], [7.059, 5.232, 9.515], [1.81, 5.218, 1.483], [2.643, 8.408, 1.987], [5.416, 3.472, 8.324], [3.594, 1.137, 7.585], [7.6, 6.544, 4.606], [3.959, 8.067, 9.572], [4.015, 0.591, 0.909], [7.164, 7.224, 1.637], [0.677, 2.54, 0.579], [5.985, 0.184, 8.159], [4.763, 8.618, 3.809], [5.067, 6.145, 8.149], [0.039, 4.563, 4.698], [7.324, 3.914, 4.464], [3.948, 3.515, 5.762], [9.369, 6.934, 6.553], [8.31, 7.498, 9.135]], "Sc": [[0.18, 0.762, 9.184], [3.071, 6.723, 8.17], [0.818, 0.517, 5.876], [7.614, 0.35, 6.602], [3.449, 3.08, 7.755], [5.532, 6.935, 2.882]], "Si": [[8.195, 7.675, 5.647], [4.49, 1.928, 1.667], [5.396, 0.297, 4.028], [6.116, 4.939, 8.202], [3.713, 4.996, 4.968], [3.249, 4.622, 2.0], [8.877, 3.284, 4.537], [9.626, 7.741, 8.061], [3.333, 2.583, 4.392], [9.379, 2.678, 7.321], [0.145, 1.76, 1.905], [6.7, 5.246, 5.175], [3.122, 9.155, 0.546], [7.933, 6.378, 0.446], [4.741, 0.188, 7.007], [1.455, 9.018, 2.987]]}}, "structure_relaxed_by_dft": {"cubic_cell_side_angstrom": 9.853, "positions_angstrom": {"Mg": [[0.869, 4.578, 9.428], [8.279, 8.916, 2.642], [7.399, 1.872, 2.293], [5.807, 7.977, 8.2], [0.196, 4.731, 2.607], [1.026, 7.112, 0.912], [0.717, 5.409, 6.34], [6.42, 1.923, 9.067], [3.473, 7.931, 5.192]], "N": [[9.005, 2.098, 5.742], [3.003, 4.123, 3.662], [9.131, 2.813, 2.898], [9.584, 9.359, 7.529], [5.172, 5.74, 4.657], [5.62, 0.681, 5.673], [1.066, 6.87, 8.659], [4.415, 1.65, 3.377]], "O": [[1.804, 8.847, 4.593], [9.272, 5.678, 0.987], [0.217, 8.091, 2.474], [6.75, 0.27, 3.144], [8.243, 1.934, 8.26], [9.683, 4.223, 7.675], [7.059, 8.163, 6.634], [4.138, 8.519, 6.923], [8.664, 9.026, 4.82], [1.623, 9.47, 0.017], [3.59, 3.233, 1.239], [2.726, 6.032, 5.809], [6.96, 5.015, 6.763], [1.161, 0.752, 2.737], [4.366, 5.765, 1.924], [2.222, 1.737, 5.13], [2.619, 4.658, 8.436], [8.827, 0.687, 1.301], [5.978, 2.187, 1.089], [0.955, 1.898, 7.634], [7.066, 5.208, 9.505], [1.81, 5.233, 1.484], [2.674, 8.435, 2.047], [5.45, 3.472, 8.305], [3.65, 1.14, 7.729], [7.583, 6.547, 4.57], [3.912, 8.042, 9.596], [3.966, 0.617, 0.872], [7.166, 7.209, 1.614], [0.685, 2.515, 0.594], [6.032, 0.166, 8.155], [4.793, 8.612, 3.848], [5.091, 6.149, 8.106], [0.031, 4.585, 4.661], [7.315, 3.907, 4.451], [3.961, 3.51, 5.772], [9.335, 6.938, 6.51], [8.284, 7.484, 9.083]], "Sc": [[0.19, 0.746, 9.165], [3.075, 6.662, 8.212], [0.804, 0.536, 5.879], [7.591, 0.361, 6.599], [3.486, 3.073, 7.755], [5.547, 6.936, 2.897]], "Si": [[8.184, 7.687, 5.596], [4.478, 1.931, 1.66], [5.396, 0.306, 4.047], [6.135, 4.942, 8.183], [3.713, 4.986, 4.989], [3.23, 4.629, 2.024], [8.881, 3.292, 4.516], [9.621, 7.725, 8.017], [3.353, 2.566, 4.403], [9.384, 2.695, 7.317], [0.131, 1.739, 1.906], [6.702, 5.241, 5.171], [3.091, 9.145, 0.58], [7.931, 6.375, 0.41], [4.744, 0.207, 7.041], [1.449, 9.007, 3.014]]}}, "run_times": ["a learned potential's quench at 7 K/ps in LAMMPS, 4 melts to a run, 4 runs (400 atoms): 4,741 to 4,844 s each on 4 vCPUs (AMD EPYC).", "a learned potential's quench of 6 small cells in LAMMPS (82 atoms): 257 s on 4 vCPUs (AMD EPYC).", "r²SCAN relaxation, 6 runs (77 to 82 atoms): 22 to 38 s each on 16 vCPUs (AMD EPYC).", "r²SCAN single point, 6 runs (77 to 82 atoms): 5 to 7 s each on 16 vCPUs (AMD EPYC).", "HSE06 single point, 6 runs (77 to 82 atoms): 29 to 131 s each on 16 vCPUs (AMD EPYC, Intel Xeon)."]}